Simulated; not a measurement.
{"series": "Core-level shifts of the host's atoms around a guest on a site of Y next to a vacancy of O in bixbyite Y₂O₃", "what_changes": "the guest and the charge, and with them at times the shape or the kind of site", "about": "These values are gathered from the members' own records, and the series may have further members that aren't given here. A pair of members is compared in the methods that have both. The methods disagree on it if two put it in opposite orders, each by more than any stated margin, and it's otherwise too close to tell if one is within that margin. Signs are counted likewise. A percentage is null where the mean size is within the margin. Agreement between methods doesn't show that they're right.", "quantities": [{"quantity": "the O 1s shift of any O that is bonded to H, or else of the defect's own O, or else of the one whose bonds it changes most, or if our count of bonds finds none, of the one within 5.5 Å that has the largest initial-state shift, against its own site in the perfect crystal (or, if it's on none, the mean of the sites), in eV", "methods_and_checks": ["Each is a ΔSCF shift in VASP, with a whole core hole, on r²SCAN's structure in a cell of 160 sites, and is positive for a higher binding energy. A small v is a vacancy. This method missed its lab check: r²SCAN's shifts of hosts' atoms were a mean 56% off those measured for the same bonds at surfaces, at interfaces and in films, mostly too large at charged defects and too small at neutral ones, and its shifts of guests were 89% off. That of Si–H in silicon had the wrong sign, and no metal's line was checked."], "members": [{"member": "Al_Y–v_O(+2)", "note": "The O is on or near a site of its own, 1.9 Å from the nearest part of the defect, and has 1 Al at 1.85 Å and 3 Y at 2.30 to 2.62 Å. The site of Y that holds Al is of kind 2 of 2, which has 6 O at 2.25 to 2.33 Å in the perfect crystal.", "r²SCAN": 1.13, "HSE06": 1.15, "PBEsol": 1.03}, {"member": "Al_Y–v_O(-2)", "note": "The O is on or near a site of its own, 1.8 Å from the nearest part of the defect, and has 1 Al at 1.83 Å and 3 Y at 2.28 to 2.39 Å. The empty site of Y is of kind 2 of 2, which has 6 O at 2.25 to 2.33 Å in the perfect crystal.", "r²SCAN": -0.32, "HSE06": -0.35, "PBEsol": -0.3}, {"member": "Al_Y–v_O(0)", "note": "The O is on or near a site of its own, 1.8 Å from the nearest part of the defect, and has 1 Al at 1.84 Å and 3 Y at 2.31 to 2.42 Å. The site of Y that holds Al is of kind 2 of 2, which has 6 O at 2.25 to 2.33 Å in the perfect crystal. Another O's initial-state shift in r²SCAN is the other way, -0.41 eV against this one's +0.17.", "r²SCAN": 0.17, "HSE06": 0.16, "PBEsol": 0.15}, {"member": "Ca_Y–v_O(+1)", "note": "The O is on or near a site of its own, 2.3 Å from the nearest part of the defect, and has 3 Y at 2.24 to 2.29 Å and 1 Ca at 2.33 Å. The site of Y that holds Ca is of kind 1 of 2, which has 6 O at 2.28 Å in the perfect crystal.", "r²SCAN": 0.21, "HSE06": 0.22, "PBEsol": 0.19}, {"member": "Ca_Y–v_O(-1)", "note": "The O is on or near a site of its own, 2.4 Å from the nearest part of the defect, and has 3 Y at 2.21 to 2.30 Å and 1 Ca at 2.37 Å. The site of Y that holds Ca is of kind 1 of 2, which has 6 O at 2.28 Å in the perfect crystal.", "r²SCAN": -0.61, "HSE06": -0.65, "PBEsol": -0.58}, {"member": "Ge_Y–v_O(+1)", "note": "The O is on or near a site of its own, 1.9 Å from the nearest part of the defect, and has 1 Ge at 1.92 Å and 3 Y at 2.34 to 2.41 Å. The site of Y that holds Ge is of kind 2 of 2, which has 6 O at 2.25 to 2.33 Å in the perfect crystal.", "r²SCAN": 0.57, "HSE06": 0.58, "PBEsol": 0.53}, {"member": "Ge_Y–v_O(+3)", "note": "The O is on or near a site of its own, 1.8 Å from the nearest part of the defect, and has 1 Ge at 1.81 Å and 3 Y at 2.37 to 2.72 Å. The site of Y that holds Ge is of kind 2 of 2, which has 6 O at 2.25 to 2.33 Å in the perfect crystal.", "r²SCAN": 1.89, "HSE06": 1.95, "PBEsol": 1.74}, {"member": "Ge_Y–v_O(-1)", "note": "The O is on or near a site of its own, 1.9 Å from the nearest part of the defect, and has 1 Ge at 1.91 Å and 3 Y at 2.32 to 2.36 Å. The empty site of Y is of kind 2 of 2, which has 6 O at 2.25 to 2.33 Å in the perfect crystal. Another O's initial-state shift in r²SCAN is the other way, -1.06 eV against this one's +0.43.", "r²SCAN": 0.18, "HSE06": 0.18, "PBEsol": 0.19}, {"member": "Ge_Y–v_O(-3)", "note": "The O is on or near a site of its own, 1.9 Å from the nearest part of the defect, and has 1 Ge at 1.94 Å and 3 Y at 2.20 to 2.30 Å. The empty site of Y is of kind 2 of 2, which has 6 O at 2.25 to 2.33 Å in the perfect crystal.", "r²SCAN": -0.6, "HSE06": -0.63, "PBEsol": -0.5}, {"member": "Hf_Y–v_O(+1)", "note": "The O is on or near a site of its own, 2.1 Å from the nearest part of the defect, and has 1 Hf at 2.09 Å and 3 Y at 2.30 to 2.37 Å. The site of Y that holds Hf is of kind 2 of 2, which has 6 O at 2.25 to 2.33 Å in the perfect crystal.", "r²SCAN": 0.54, "HSE06": 0.58, "PBEsol": 0.53}, {"member": "Hf_Y–v_O(-1)", "note": "The O is on or near a site of its own, 2.4 Å from the nearest part of the defect, and has 3 Y at 2.25 to 2.28 Å and 1 Hf at 2.39 Å. The site of Y that holds Hf is of kind 2 of 2, which has 6 O at 2.25 to 2.33 Å in the perfect crystal.", "r²SCAN": -0.36, "HSE06": -0.37, "PBEsol": -0.31}, {"member": "Si_Y–v_O(+1)", "note": "The O is on or near a site of its own, 1.7 Å from the nearest part of the defect, and has 1 Si at 1.73 Å and 3 Y at 2.37 to 2.51 Å. The site of Y that holds Si is of kind 2 of 2, which has 6 O at 2.25 to 2.33 Å in the perfect crystal.", "r²SCAN": 0.95, "HSE06": 0.94, "PBEsol": 0.89}, {"member": "Si_Y–v_O(+3)", "note": "The O is on or near a site of its own, 1.7 Å from the nearest part of the defect, and has 1 Si at 1.67 Å and 3 Y at 2.37 to 2.94 Å. The site of Y that holds Si is of kind 2 of 2, which has 6 O at 2.25 to 2.33 Å in the perfect crystal.", "r²SCAN": 1.78, "HSE06": 1.81, "PBEsol": 1.61}, {"member": "Si_Y–v_O(-1)", "note": "The O is on or near a site of its own, 1.7 Å from the nearest part of the defect, and has 1 Si at 1.73 Å and 3 Y at 2.38 to 2.42 Å. The empty site of Y is of kind 2 of 2, which has 6 O at 2.25 to 2.33 Å in the perfect crystal. Another O's initial-state shift in r²SCAN is the other way, -1.05 eV against this one's +0.62.", "r²SCAN": 0.59, "HSE06": 0.57, "PBEsol": 0.56}, {"member": "Si_Y–v_O(-3)", "note": "The O is on or near a site of its own, 1.8 Å from the nearest part of the defect, and has 1 Si at 1.77 Å and 3 Y at 2.23 to 2.35 Å. The empty site of Y is of kind 2 of 2, which has 6 O at 2.25 to 2.33 Å in the perfect crystal.", "r²SCAN": -0.23, "HSE06": -0.28, "PBEsol": -0.18}, {"member": "Zr_Y–v_O(+1)", "note": "The O is on or near a site of its own, 2.1 Å from the nearest part of the defect, and has 1 Zr at 2.08 Å and 3 Y at 2.33 to 2.39 Å. The site of Y that holds Zr is of kind 2 of 2, which has 6 O at 2.25 to 2.33 Å in the perfect crystal.", "r²SCAN": 0.55, "HSE06": 0.58, "PBEsol": 0.54}, {"member": "Zr_Y–v_O(-1)", "note": "The O is on or near a site of its own, 2.4 Å from the nearest part of the defect, and has 3 Y at 2.25 to 2.28 Å and 1 Zr at 2.39 Å. The site of Y that holds Zr is of kind 2 of 2, which has 6 O at 2.25 to 2.33 Å in the perfect crystal. In the search for starts, another spin was too close to this closed shell to tell which is lower.", "r²SCAN": -0.37, "HSE06": -0.37, "PBEsol": -0.31}], "agreement": {"margin": 0.1, "all methods": {"on_each_member's_sign": {"agree": 17, "disagree": 0}, "on_each_pair's_order": {"agree": 120, "disagree": 0, "too_close_to_tell": 16}}, "HSE06 against r²SCAN": {"on_each_member's_sign": {"agree": 17, "disagree": 0}, "on_each_pair's_order": {"agree": 120, "disagree": 0, "too_close_to_tell": 16}, "mean_difference": 0.0, "mean_absolute_difference_as_percent_of_the_mean_size": 3.6, "mean_absolute_difference_in_changes_between_members_as_percent_of_their_mean_size": 4.0}, "PBEsol against r²SCAN": {"on_each_member's_sign": {"agree": 17, "disagree": 0}, "on_each_pair's_order": {"agree": 122, "disagree": 0, "too_close_to_tell": 14}, "mean_difference": -0.0171, "mean_absolute_difference_as_percent_of_the_mean_size": 8.4, "mean_absolute_difference_in_changes_between_members_as_percent_of_their_mean_size": 9.4}}}, {"quantity": "the Y 3d shift of the defect's own Y, or else of the one whose bonds it changes most, or if our count of bonds finds none, of the one within 5.5 Å that has the largest initial-state shift, against its own site in the perfect crystal (or, if it's on none, the mean of the sites), in eV", "methods_and_checks": ["Each is a ΔSCF shift in VASP, with a whole core hole, on r²SCAN's structure in a cell of 160 sites, and is positive for a higher binding energy. A small v is a vacancy. This method missed its lab check: r²SCAN's shifts of hosts' atoms were a mean 56% off those measured for the same bonds at surfaces, at interfaces and in films, mostly too large at charged defects and too small at neutral ones, and its shifts of guests were 89% off. That of Si–H in silicon had the wrong sign, and no metal's line was checked."], "members": [{"member": "Al_Y–v_O(+2)", "note": "The Y is on or near a site of its own, 2.4 Å from the nearest part of the defect, and has 5 O at 2.15 to 2.30 Å. The site of Y that holds Al is of kind 2 of 2, which has 6 O at 2.25 to 2.33 Å in the perfect crystal.", "r²SCAN": 0.81, "HSE06": 0.87, "PBEsol": 0.78}, {"member": "Al_Y–v_O(-2)", "note": "The Y is on or near a site of its own, 2.2 Å from the nearest part of the defect, and has 5 O at 2.24 to 2.44 Å. The empty site of Y is of kind 2 of 2, which has 6 O at 2.25 to 2.33 Å in the perfect crystal.", "r²SCAN": -1.38, "HSE06": -1.48, "PBEsol": -1.24}, {"member": "Al_Y–v_O(0)", "note": "The Y is on or near a site of its own, 2.3 Å from the nearest part of the defect, and has 5 O at 2.22 to 2.30 Å. The site of Y that holds Al is of kind 2 of 2, which has 6 O at 2.25 to 2.33 Å in the perfect crystal.", "r²SCAN": -0.12, "HSE06": -0.12, "PBEsol": -0.07}, {"member": "Ca_Y–v_O(+1)", "note": "The Y is on or near a site of its own, 2.5 Å from the nearest part of the defect, and has 5 O at 2.16 to 2.28 Å. The site of Y that holds Ca is of kind 1 of 2, which has 6 O at 2.28 Å in the perfect crystal.", "r²SCAN": 0.46, "HSE06": 0.5, "PBEsol": 0.42}, {"member": "Ca_Y–v_O(-1)", "note": "The Y is on or near a site of its own, 2.3 Å from the nearest part of the defect, and has 5 O at 2.22 to 2.37 Å. The site of Y that holds Ca is of kind 1 of 2, which has 6 O at 2.28 Å in the perfect crystal.", "r²SCAN": -0.96, "HSE06": -1.01, "PBEsol": -0.84}, {"member": "Ge_Y–v_O(+1)", "note": "The Y is on or near a site of its own, 2.4 Å from the nearest part of the defect, and has 5 O at 2.19 to 2.28 Å. The site of Y that holds Ge is of kind 2 of 2, which has 6 O at 2.25 to 2.33 Å in the perfect crystal.", "r²SCAN": 0.48, "HSE06": 0.51, "PBEsol": 0.44}, {"member": "Ge_Y–v_O(+3)", "note": "The Y is on or near a site of its own, 2.5 Å from the nearest part of the defect, and has 5 O at 2.12 to 2.43 Å. The site of Y that holds Ge is of kind 2 of 2, which has 6 O at 2.25 to 2.33 Å in the perfect crystal.", "r²SCAN": 1.16, "HSE06": 1.22, "PBEsol": 1.1}, {"member": "Ge_Y–v_O(-1)", "note": "The Y is on or near a site of its own, 2.4 Å from the nearest part of the defect, and has 5 O at 2.13 to 2.38 Å. The empty site of Y is of kind 2 of 2, which has 6 O at 2.25 to 2.33 Å in the perfect crystal.", "r²SCAN": -0.39, "HSE06": -0.39, "PBEsol": -0.37}, {"member": "Ge_Y–v_O(-3)", "note": "The Y is on or near a site of its own, 2.4 Å from the nearest part of the defect, and has 5 O at 2.26 to 2.33 Å and 1 Ge at 2.81 Å. The empty site of Y is of kind 2 of 2, which has 6 O at 2.25 to 2.33 Å in the perfect crystal.", "r²SCAN": -1.46, "HSE06": -1.5, "PBEsol": -1.41}, {"member": "Hf_Y–v_O(+1)", "note": "The Y is on or near a site of its own, 2.3 Å from the nearest part of the defect, and has 5 O at 2.22 to 2.32 Å. The site of Y that holds Hf is of kind 2 of 2, which has 6 O at 2.25 to 2.33 Å in the perfect crystal.", "r²SCAN": -0.01, "HSE06": -0.03, "PBEsol": 0.04}, {"member": "Hf_Y–v_O(-1)", "note": "The Y is on or near a site of its own, 2.3 Å from the nearest part of the defect, and has 5 O at 2.26 to 2.33 Å. The site of Y that holds Hf is of kind 2 of 2, which has 6 O at 2.25 to 2.33 Å in the perfect crystal. With the hole the far atoms feel only part of the charge that they do of a hole in the perfect crystal (57% in r²SCAN, 57% in HSE06 and 57% in PBEsol). So some charge may have fallen towards that hole, or another final state may lie close by, and this shift is less sure.", "r²SCAN": -0.99, "HSE06": -1.0, "PBEsol": -0.88}, {"member": "Si_Y–v_O(+1)", "note": "The Y is on or near a site of its own, 2.4 Å from the nearest part of the defect, and has 5 O at 2.20 to 2.29 Å. The site of Y that holds Si is of kind 2 of 2, which has 6 O at 2.25 to 2.33 Å in the perfect crystal.", "r²SCAN": 0.37, "HSE06": 0.4, "PBEsol": 0.34}, {"member": "Si_Y–v_O(+3)", "note": "The Y is on or near a site of its own, 2.4 Å from the nearest part of the defect, and has 5 O at 2.13 to 2.49 Å. The site of Y that holds Si is of kind 2 of 2, which has 6 O at 2.25 to 2.33 Å in the perfect crystal.", "r²SCAN": 1.23, "HSE06": 1.29, "PBEsol": 1.17}, {"member": "Si_Y–v_O(-1)", "note": "The Y is on or near a site of its own, 2.4 Å from the nearest part of the defect, and has 5 O at 2.14 to 2.38 Å. The empty site of Y is of kind 2 of 2, which has 6 O at 2.25 to 2.33 Å in the perfect crystal.", "r²SCAN": -0.48, "HSE06": -0.48, "PBEsol": -0.44}, {"member": "Si_Y–v_O(-3)", "note": "The Y is on or near a site of its own, 2.4 Å from the nearest part of the defect, and has 5 O at 2.28 to 2.34 Å and 1 Si at 2.82 Å. The empty site of Y is of kind 2 of 2, which has 6 O at 2.25 to 2.33 Å in the perfect crystal.", "r²SCAN": -1.49, "HSE06": -1.53, "PBEsol": -1.43}, {"member": "Zr_Y–v_O(+1)", "note": "The Y is on or near a site of its own, 2.3 Å from the nearest part of the defect, and has 5 O at 2.23 to 2.29 Å. The site of Y that holds Zr is of kind 2 of 2, which has 6 O at 2.25 to 2.33 Å in the perfect crystal.", "r²SCAN": 0.03, "HSE06": 0.02, "PBEsol": 0.07}, {"member": "Zr_Y–v_O(-1)", "note": "The Y is on or near a site of its own, 2.3 Å from the nearest part of the defect, and has 5 O at 2.23 to 2.34 Å. The site of Y that holds Zr is of kind 2 of 2, which has 6 O at 2.25 to 2.33 Å in the perfect crystal. In the search for starts, another spin was too close to this closed shell to tell which is lower. With the hole the far atoms feel only part of the charge that they do of a hole in the perfect crystal (60% in r²SCAN, 62% in HSE06 and 59% in PBEsol). So some charge may have fallen towards that hole, or another final state may lie close by, and this shift is less sure.", "r²SCAN": -0.88, "HSE06": -0.88, "PBEsol": -0.77}], "agreement": {"margin": 0.1, "all methods": {"on_each_member's_sign": {"agree": 14, "disagree": 0, "too_close_to_tell": 3}, "on_each_pair's_order": {"agree": 124, "disagree": 0, "too_close_to_tell": 12}}, "HSE06 against r²SCAN": {"on_each_member's_sign": {"agree": 15, "disagree": 0, "too_close_to_tell": 2}, "on_each_pair's_order": {"agree": 125, "disagree": 0, "too_close_to_tell": 11}, "mean_difference": 0.000588, "mean_absolute_difference_as_percent_of_the_mean_size": 4.3, "mean_absolute_difference_in_changes_between_members_as_percent_of_their_mean_size": 4.7}, "PBEsol against r²SCAN": {"on_each_member's_sign": {"agree": 14, "disagree": 0, "too_close_to_tell": 3}, "on_each_pair's_order": {"agree": 126, "disagree": 0, "too_close_to_tell": 10}, "mean_difference": 0.0312, "mean_absolute_difference_as_percent_of_the_mean_size": 8.3, "mean_absolute_difference_in_changes_between_members_as_percent_of_their_mean_size": 7.3}}}]}